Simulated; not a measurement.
{"formula": "Rb4IrSbCl12", "space_group": "P4/mmm", "property": "orbital make-up of the electronic states", "method": {"name": "r²SCAN+rVV10, with Löwdin's projections of the states", "program": "our DFT code", "known_error": "In our tests on 61 crystals, our DFT code and VASP agreed within 0.05 eV on a centre and 1 point on a share nine times in ten, but another choice of orbitals often changes a share by 10 to 60% of itself, and typically moves a centre by 0.1 eV, or by 0.3 for an early metal's d and 0.7 for a metal's p."}, "notes": ["Our DFT code projects the states on free atoms' orbitals, made orthogonal by Löwdin's method, and our own script averages over energy, so counts and shares are approximate.", "A shell's centre is the mean energy of the middle 80% of its filled states, over all its element's atoms, and its marks are the means around their 10% and 90% points. Its count includes its share of the bonds, so a formally empty shell has one too.", "Energies are from the Fermi level, and states are counted down to −12 eV, or −17 for Rb 4p, Sb 5s, Sb 5p and Cl 3p. A shell may have gaps between its marks, so its centre is a mean and needn't be a level. Weight in a distant band can pull a mark far out, and the centre too.", "Densities of states are of both spins, and are converged to about 5%, except beside narrow peaks and in dips. Those at the Fermi level are averaged over about 0.1 eV, so beside a steep edge they take in its tail.", "The empty d shell of Rb isn't projected on, though those of Ca, Sr and Ba are. So the other atoms' figures take in part of that weight, and can read up to about a fifth higher than they would beside one of those three.", "The rest of the states lies in shells that aren't named, such as most elements' outer s, or in no orbital, as between the atoms. Most metals' empty p shells aren't projected on, so their neighbours' counts and shares take in part of that weight.", "These states are calculated without spin–orbit coupling, which would split Ir 5d, Rb 4p and Sb 5p.", "The remaining notes are on the crystal's structure and ground state.", "Without a U, r²SCAN+rVV10 can turn an insulating oxide or halide with moments into a metal.", "r²SCAN+rVV10 can give a metal moments that are too large, or that the real one lacks, and can choose the wrong order."], "caution": "The crystal's structure or ground state is in some doubt; see the notes after the results.", "values": {"filled_shells": {"Rb 4p": {"electrons_per_atom": 6.0, "centre_eV": -10.1, "lower_mark_eV": -10.2, "upper_mark_eV": -10.0}, "Ir 5d": {"electrons_per_atom": 7.3, "centre_eV": -2.35, "lower_mark_eV": -4.9, "upper_mark_eV": -0.2}, "Sb 5s": {"electrons_per_atom": 1.0, "centre_eV": -9.95, "lower_mark_eV": -10.3, "upper_mark_eV": -4.5}, "Sb 5p": {"electrons_per_atom": 2.2, "centre_eV": null, "lower_mark_eV": null, "upper_mark_eV": -5.9}, "Cl 3p": {"electrons_per_atom": 5.5, "centre_eV": -3.25, "lower_mark_eV": -5.3, "upper_mark_eV": -1.7}}, "states_at_the_fermi_level_per_eV_per_atom": 0.23, "mean_states_per_eV_per_atom_in_ranges_from_the_fermi_level": {"−1.5 to 0 eV": 0.23, "−0.3 to 0 eV": 0.85, "0 to 0.3 eV": 0.27, "0 to 1.5 eV": 0.074}, "shares_at_the_fermi_level_percent": {"Cl 3p": 48, "Ir 5d": 36, "Sb 5s": 13, "the rest": 3}, "states_at_the_fermi_level_per_eV_per_atom_of_its_element": {"Ir 5d": 1.49, "Sb 5s": 0.55, "Sb 5p": 0.002, "Cl 3p": 0.16}}, "structure": {"cell": {"a": 6.96, "c": 10.012}, "sites": [["Rb", "4i", 0, 0.5, 0.229], ["Ir", "1a", 0, 0, 0], ["Sb", "1d", 0.5, 0.5, 0.5], ["Cl", "2g", 0, 0, 0.2356], ["Cl", "2h", 0.5, 0.5, 0.2572], ["Cl", "4j", 0.2386, 0.2386, 0], ["Cl", "4k", 0.2539, 0.2539, 0.5]], "relaxed_in": "r²SCAN+rVV10", "starting_structure": "a guess, made by putting other elements into another crystal's structure, and relaxing or resizing it with learned potentials"}, "ground_state": {"method": "r²SCAN+rVV10", "program": "our DFT code", "energy_above_hull_meV_per_atom": 0, "magnetic_order": "ferromagnetic"}, "notes_on_the_results": {"notes": ["Part of Sb 5p lies far down, among the s bands, which pull its lower mark down to −16.3 eV, and can pull its centre too, which comes out at −8.81 eV, so neither is given as a value.", "Within 1.5 eV of the Fermi level the density of states, per eV and atom and averaged over about 0.1 eV, is highest (1.19) at −0.25 eV. It stays above half of that from −0.38 to −0.12 eV. Within 1.5 eV of the Fermi level it is lowest (0.000) at +1.40 eV.", "The remaining notes are on the crystal's structure and ground state.", "The ground state's Fermi level lies about 0.5 eV below a gap of about 1.8 eV, with 2 holes between them for every 18 atoms.", "Spin–orbit coupling takes the ground state's density of states at the Fermi level from 0.23 to 0.40 per eV per atom.", "The moments vanish in a run with spin–orbit coupling, so the magnetic order that is given may exist only without it."]}, "run_times": {"this_property": ["Our DFT code, r²SCAN+rVV10 single point with density of states (18 atoms, 100 k-points, 700-point k-mesh for the density of states, spin-polarised): 1.8 min on 16 vCPUs (Intel Xeon)."]}}